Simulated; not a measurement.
{"series": "Adsorption of the monoaminosilanes on Ge(100)-(2×1), with one OH and one H on each dimer, and every OH on the same side of the row", "what_changes": "the amino group", "about": "These values are gathered from the members' own records, and the series may have further members that aren't given here. A pair of members is compared in the methods that have both. The methods disagree on it if two put it in opposite orders, each by more than any stated margin, and it's otherwise too close to tell if one is within that margin. Signs are counted likewise. A percentage is null where the mean size is within the margin. Agreement between methods doesn't show that they're right.", "quantities": [{"quantity": "adsorption energy, in eV", "methods_and_checks": ["Plane-wave PAW DFT, with one adsorbate in a periodic slab's cell. A learned potential proposed the poses, r²SCAN+rVV10 relaxed the best, and the other functionals took its lowest structure, which they relaxed again on metals and left as it was elsewhere, so another form may be lower in them. Each value is for the lowest structure found in which the adsorbate stays whole, counted from the clean slab and the free adsorbate, and is negative for binding. A member that reacted in every start, or in effect in its lowest structure, is missing. Reactions weren't searched for and no barrier was calculated, so a member with no remark on a lower product may be only metastable too. Members can also differ in their cell, as each one's coverage shows, and unlike surfaces in their slab's thickness and in how fully they're ended."], "members": [{"member": "SiH3(NMe2)", "note": "0.8 per nm²; hydrogen-bonded; the search also met a lower product of a reaction, at -0.96 eV in r²SCAN+rVV10; its class is unchecked against measurements", "r²SCAN+rVV10": -0.65, "rev-vdW-DF2": -0.63, "RPBE-D3": -0.52, "HSE06-D3": -0.65, "ωB97M-V": -0.62}, {"member": "SiH3(NiPr2)", "note": "0.8 per nm²; hydrogen-bonded; the search also met a lower product of a reaction, at -1.57 eV in r²SCAN+rVV10; its class is unchecked against measurements", "r²SCAN+rVV10": -0.76, "rev-vdW-DF2": -0.69, "RPBE-D3": -0.66, "HSE06-D3": -0.75, "ωB97M-V": -0.78}, {"member": "SiH3(NSi2H6)", "note": "0.8 per nm²; hydrogen-bonded; the search also met a lower product of a reaction, at -1.61 eV in r²SCAN+rVV10; its class is unchecked against measurements", "r²SCAN+rVV10": -0.62, "rev-vdW-DF2": -0.57, "RPBE-D3": -0.51, "HSE06-D3": -0.75, "ωB97M-V": -0.73}], "agreement": {"margin": 0.05, "all methods": {"on_each_member's_sign": {"agree": 3, "disagree": 0}, "on_each_pair's_order": {"agree": 1, "disagree": 1, "too_close_to_tell": 1}}, "rev-vdW-DF2 against r²SCAN+rVV10": {"on_each_member's_sign": {"agree": 3, "disagree": 0}, "on_each_pair's_order": {"agree": 2, "disagree": 0, "too_close_to_tell": 1}, "mean_difference": 0.0467, "mean_absolute_difference_as_percent_of_the_mean_size": 6.9, "mean_absolute_difference_in_changes_between_members_as_percent_of_their_mean_size": 35.7}, "RPBE-D3 against r²SCAN+rVV10": {"on_each_member's_sign": {"agree": 3, "disagree": 0}, "on_each_pair's_order": {"agree": 2, "disagree": 0, "too_close_to_tell": 1}, "mean_difference": 0.113, "mean_absolute_difference_as_percent_of_the_mean_size": 16.7, "mean_absolute_difference_in_changes_between_members_as_percent_of_their_mean_size": 21.4}, "HSE06-D3 against r²SCAN+rVV10": {"on_each_member's_sign": {"agree": 3, "disagree": 0}, "on_each_pair's_order": {"agree": 1, "disagree": 0, "too_close_to_tell": 2}, "mean_difference": -0.04, "mean_absolute_difference_as_percent_of_the_mean_size": 6.9, "mean_absolute_difference_in_changes_between_members_as_percent_of_their_mean_size": 100.0}, "ωB97M-V against r²SCAN+rVV10": {"on_each_member's_sign": {"agree": 3, "disagree": 0}, "on_each_pair's_order": {"agree": 1, "disagree": 0, "too_close_to_tell": 2}, "mean_difference": -0.0333, "mean_absolute_difference_as_percent_of_the_mean_size": 7.9, "mean_absolute_difference_in_changes_between_members_as_percent_of_their_mean_size": 100.0}}}]}